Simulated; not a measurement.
{"material": "P6₃mc BeO(11-20) on Fm-3m PbTe(110)", "family": "junctions of semiconductors and insulators", "design": {"substrate": "PbTe", "film": "BeO", "fit": 1}, "method": "One abrupt interface between two stoichiometric slabs in vacuum, at 0 K, with the film strained to the substrate. Indices are on the axes of each space group's standard setting. Each crystal was relaxed beforehand in r²SCAN+rVV10 in VASP. The learned potential PET-MAD ranked its faces and endings, and with D3 chose the arrangement, and but for magnetic metals and some other magnets set the film's thinning and inner displacements and each slab's far face, which DFT holds as they are. r²SCAN+rVV10 in our DFT code (PAW, 480 eV, dipole correction) relaxed up to 6 Å on each side of the interface, and the same atoms of each slab alone, for up to three pairs of endings. The values are those of the pair with the highest work of separation less the cost of its two cuts, which is the potential's less what the bare slabs gain in DFT. Band edges are those of the unstrained bulk crystals in HSE06, plus any spin–orbit shift, lined up by the atoms' potentials in each slab's middle, and followed to the interface along any field there. The spin–orbit shifts of PbTe are HSE06's own, on that build. They're how far the whole zone's edges move, against the mean potential, when the coupling is turned on.", "check_against_measurements": {"summary": "The valence offsets were compared with published measurements on 103 pairs, whatever face was measured, and the conduction offsets on 40, many of them derived from measured gaps. They were 0.91 and 0.93 eV off (root mean square). Half of the valence offsets were within 0.38 eV, but 19 missed by over 1 eV, and the worst by 3.9 eV. Sorted afterwards, those with a face that is said to be made neutral by a partly filled plane, or with a warning of a field, did no better than predicting no change, and those with a gap of over 6 eV were about 1.2 eV off. The work and the dipole are unchecked. About a fifth of the library was added after this comparison: most of its magnets, ordered alloys and semimetals, every crystal of over 24 atoms, and those with Pr, Nd or a noble gas.", "properties": {"valence offset": {"bar": "missed, with a mean error in a change of 0.92 eV, against a bar of 0.35 and 1.76 for predicting no change", "least_change_taken_as_resolved": "0.95 eV"}, "conduction offset": {"bar": "missed, with a mean error in a change of 0.70 eV, against a bar of 0.35 and 1.42 for predicting no change", "least_change_taken_as_resolved": "0.95 eV"}}}, "known_limit": "Our DFT code often warns that a k-mesh, which is shifted off Γ, lacks the crystal's symmetry. For 107 bulk crystals with that warning, the HSE06 gaps were within 0.1 eV of VASP's. Its effect on the slabs is untested.", "warnings": ["Nothing tests how far the two crystals would react in time, or whether this interface could be grown. Other faces, endings or oxygen contents can give very different values."], "caution": "Some of these results are doubtful; see the notes after them.", "substrate": {"formula": "PbTe", "space_group": "Fm-3m", "lattice_lengths_A": [6.508, 6.508, 6.508], "face": "(110)", "cells_in_the_ending": 1, "outer_planes_before_relaxing": "PbTe, PbTe at 2.3 Å", "on_the_relaxed_bare_face": "each element's outermost atom lies at a depth of 0.0 Å for Te and 0.2 Å for Pb", "hse06_gap_eV": 0.2, "r2scan_rvv10_gap_without_spin_orbit_coupling_eV": 1.03, "spin_orbit_coupling_included": true, "bare_ionisation_energy_eV": 4.74, "bare_electron_affinity_eV": 4.54}, "film": {"formula": "BeO", "space_group": "P6_3mc", "lattice_lengths_A": [2.689, 2.689, 4.366], "face": "(11-20)", "cells_in_the_ending": 1, "outer_planes_before_relaxing": "Be₂O₂, Be₂O₂ at 1.3 Å, Be₂O₂ at 2.7 Å", "on_the_relaxed_bare_face": "each element's outermost atom lies at a depth of 0.0 Å for O and 0.2 Å for Be", "note": "The lattice lengths are the unstrained crystal's, and the bare levels the strained film's.", "hse06_gap_eV": 9.59, "r2scan_rvv10_gap_without_spin_orbit_coupling_eV": 8.51, "spin_orbit_coupling_included": false, "bare_ionisation_energy_eV": 8.52, "bare_electron_affinity_eV": -1.08}, "fit": "3 cells of BeO(11-20) on 2 of PbTe(110), with [1-100] along [1-10], in 59.9 Å² and 184 atoms; the film is strained by −0.6% and −1.2% in the plane and +0.6% along its normal", "values": {"valence_offset_eV": -3.82, "conduction_offset_eV": 5.58, "work_of_separation_J_per_m2": 0.36, "shortest_distance_across_A": 3.04, "interface_dipole_eV": -0.04, "alignment": "straddling (type I), with the lower conduction edge in PbTe and the higher valence edge in PbTe"}, "standard_errors": {}, "definitions": {"valence_offset_eV": "The film's valence edge less the substrate's.", "conduction_offset_eV": "The film's conduction edge less the substrate's.", "work_of_separation_J_per_m2": "The energy to part the interface into two relaxed slabs, with the film still strained.", "shortest_distance_across_A": "The shortest distance between an atom of the substrate and one of the film.", "interface_dipole_eV": "How far joining raises the film's levels against the substrate's, from where a common vacuum level puts them."}, "search": ["the learned potential PET-MAD, with D3's dispersion, relaxed 32 placings, and has a work of separation of 0.46 J/m² for this one", "PbTe ends, before relaxing and in one cell of its face, in PbTe, PbTe at 2.3 Å", "BeO ends, before relaxing and in one cell of its face, in Be₂O₂, Be₂O₂ at 1.3 Å, Be₂O₂ at 2.7 Å"], "other_endings": [], "bonding": "shortest distance across 3.04 Å (O–Pb, the film's atom first); contacts within 1.17 times their covalent radii and 0.7 Å of both atoms' shortest: none", "structure": {"cell_A": [[4.602, 0.0, 0.0], [0.0, 13.016, 0.0], [0.0, 0.0, 51.2]], "symbols": "Pb Te Pb Te Pb Te Pb Te Pb Te Pb Te Pb Te Pb Te Pb Te Pb Te Pb Te Pb Te Pb Te Pb Te Pb Te Pb Te Pb Te Pb Te Pb Te Pb Te Be Be O O Be Be O O Be Be O O Be Be O O Be Be O O Be Be O O Be Be O O Be Be O O Be Be O O Be Be O O Be Be O O Be Be O O Be Be O O Be Be O O Be Be O O Be Be O O Be Be O O Be Be O O Be Be O O Be Be O O Be Be O O Be Be O O Be Be O O Be Be O O Be Be O O Be Be O O Be Be O O Be Be O O Be Be O O Be Be O O Be Be O O Be Be O O Be Be O O Be Be O O Be Be O O Be Be O O", "substrate_atoms": 40, "positions_from_the_learned_potential_A": [[2.3, 3.42, 6.73], [2.3, 6.44, 6.55], [4.6, 13.01, 8.66], [4.6, 3.23, 8.78], [2.3, 3.25, 11.19], [2.3, 6.51, 11.19], [0.0, 6.51, 13.49], [0.0, 3.25, 13.49], [2.3, 3.25, 15.8], [2.3, 0.0, 15.8], [0.0, 0.0, 18.1], [0.0, 3.25, 18.1], [2.3, 3.25, 20.4], [2.3, 6.51, 20.4], [0.0, 0.0, 22.7], [0.0, 3.25, 22.7], [2.36, 3.23, 25.19], [2.35, 12.96, 25.14], [0.17, 0.21, 27.3], [0.14, 3.21, 27.25], [2.3, 9.92, 6.73], [2.3, 12.95, 6.55], [4.6, 6.51, 8.66], [4.6, 9.74, 8.78], [2.3, 9.76, 11.19], [2.3, 13.02, 11.19], [0.0, 13.02, 13.49], [0.0, 9.76, 13.49], [2.3, 9.76, 15.8], [2.3, 6.51, 15.8], [0.0, 6.51, 18.1], [0.0, 9.76, 18.1], [2.3, 9.76, 20.4], [2.3, 13.02, 20.4], [0.0, 6.51, 22.7], [0.0, 9.76, 22.7], [2.22, 9.73, 25.19], [2.24, 6.46, 25.14], [4.42, 6.72, 27.3], [4.45, 9.72, 27.24], [0.58, 8.88, 44.46], [3.98, 6.71, 44.46], [0.74, 7.38, 44.65], [3.82, 5.21, 44.64], [3.03, 8.99, 43.36], [1.53, 6.82, 43.36], [3.06, 7.35, 43.33], [1.5, 5.18, 43.33], [0.74, 8.98, 41.96], [3.82, 6.81, 41.96], [0.76, 7.35, 41.97], [3.8, 5.18, 41.97], [3.05, 8.99, 40.63], [1.51, 6.82, 40.63], [3.05, 7.35, 40.63], [1.51, 5.18, 40.63], [0.75, 8.99, 39.27], [3.82, 6.82, 39.27], [0.75, 7.35, 39.27], [3.81, 5.18, 39.27], [3.05, 8.99, 37.92], [1.51, 6.82, 37.92], [3.05, 7.35, 37.92], [1.51, 5.18, 37.92], [0.75, 8.99, 36.57], [3.82, 6.82, 36.57], [0.75, 7.35, 36.57], [3.81, 5.18, 36.57], [3.05, 8.99, 35.22], [1.51, 6.82, 35.22], [3.05, 7.35, 35.22], [1.51, 5.18, 35.22], [0.75, 8.99, 33.88], [3.82, 6.82, 33.88], [0.76, 7.35, 33.87], [3.81, 5.18, 33.87], [3.06, 8.99, 32.55], [1.53, 6.81, 32.57], [3.07, 7.35, 32.51], [1.5, 5.18, 32.52], [0.77, 8.99, 31.16], [3.86, 6.82, 31.15], [0.78, 7.36, 31.17], [3.8, 5.18, 31.16], [2.96, 8.9, 29.99], [1.73, 6.72, 30.1], [3.09, 7.37, 29.82], [1.53, 5.24, 29.85], [0.58, 0.2, 44.46], [3.98, 11.05, 44.46], [0.74, 11.72, 44.65], [3.82, 9.55, 44.64], [3.03, 0.31, 43.36], [1.53, 11.16, 43.36], [3.06, 11.69, 43.33], [1.5, 9.52, 43.33], [0.74, 0.31, 41.96], [3.82, 11.15, 41.96], [0.76, 11.68, 41.97], [3.8, 9.52, 41.97], [3.05, 0.31, 40.63], [1.51, 11.15, 40.63], [3.05, 11.69, 40.63], [1.51, 9.52, 40.63], [0.75, 0.31, 39.27], [3.82, 11.15, 39.27], [0.75, 11.69, 39.27], [3.81, 9.52, 39.27], [3.05, 0.31, 37.92], [1.51, 11.15, 37.92], [3.05, 11.69, 37.92], [1.51, 9.52, 37.92], [0.75, 0.31, 36.57], [3.82, 11.15, 36.57], [0.75, 11.69, 36.57], [3.81, 9.52, 36.57], [3.05, 0.31, 35.22], [1.51, 11.15, 35.22], [3.05, 11.69, 35.22], [1.51, 9.52, 35.22], [0.74, 0.31, 33.88], [3.82, 11.15, 33.88], [0.75, 11.69, 33.87], [3.82, 9.52, 33.87], [3.03, 0.3, 32.57], [1.52, 11.15, 32.56], [3.06, 11.68, 32.52], [1.52, 9.52, 32.53], [0.7, 0.31, 31.15], [3.84, 11.16, 31.14], [0.76, 11.69, 31.16], [3.84, 9.52, 31.16], [2.84, 0.21, 30.1], [1.7, 11.03, 30.07], [3.04, 11.75, 29.85], [1.58, 9.54, 29.89], [0.58, 4.54, 44.46], [3.98, 2.37, 44.46], [0.74, 3.04, 44.65], [3.82, 0.87, 44.64], [3.03, 4.65, 43.36], [1.53, 2.48, 43.36], [3.06, 3.01, 43.33], [1.5, 0.84, 43.33], [0.74, 4.64, 41.96], [3.82, 2.48, 41.96], [0.76, 3.01, 41.97], [3.8, 0.84, 41.97], [3.05, 4.65, 40.63], [1.51, 2.48, 40.63], [3.05, 3.01, 40.63], [1.51, 0.84, 40.63], [0.75, 4.65, 39.27], [3.82, 2.48, 39.27], [0.75, 3.01, 39.27], [3.81, 0.84, 39.27], [3.05, 4.65, 37.92], [1.51, 2.48, 37.92], [3.05, 3.01, 37.92], [1.51, 0.84, 37.92], [0.75, 4.65, 36.57], [3.82, 2.48, 36.57], [0.75, 3.01, 36.57], [3.81, 0.84, 36.57], [3.05, 4.65, 35.22], [1.51, 2.48, 35.22], [3.05, 3.01, 35.22], [1.51, 0.84, 35.22], [0.74, 4.64, 33.88], [3.81, 2.48, 33.88], [0.74, 3.01, 33.87], [3.8, 0.84, 33.87], [3.04, 4.64, 32.56], [1.5, 2.48, 32.54], [3.04, 3.01, 32.53], [1.49, 0.84, 32.51], [0.72, 4.65, 31.14], [3.79, 2.49, 31.16], [0.72, 3.01, 31.15], [3.78, 0.85, 31.17], [2.86, 4.52, 30.07], [1.59, 2.4, 29.98], [2.98, 3.03, 29.89], [1.48, 0.86, 29.81]], "relaxed_positions_A": [[2.3, 3.42, 6.73], [2.3, 6.44, 6.55], [4.6, 13.01, 8.66], [4.6, 3.23, 8.78], [2.3, 3.25, 11.19], [2.3, 6.51, 11.19], [0.0, 6.51, 13.49], [0.0, 3.25, 13.49], [2.3, 3.25, 15.8], [2.3, 0.0, 15.8], [0.0, 0.0, 18.1], [0.0, 3.25, 18.1], [2.3, 3.25, 20.4], [2.3, 6.51, 20.4], [0.0, 0.0, 22.7], [0.0, 3.25, 22.7], [2.36, 3.23, 25.15], [2.33, 12.96, 25.13], [0.1, 0.16, 27.22], [0.16, 3.19, 27.27], [2.3, 9.92, 6.73], [2.3, 12.95, 6.55], [4.6, 6.51, 8.66], [4.6, 9.74, 8.78], [2.3, 9.76, 11.19], [2.3, 13.02, 11.19], [0.0, 13.02, 13.49], [0.0, 9.76, 13.49], [2.3, 9.76, 15.8], [2.3, 6.51, 15.8], [0.0, 6.51, 18.1], [0.0, 9.76, 18.1], [2.3, 9.76, 20.4], [2.3, 13.02, 20.4], [0.0, 6.51, 22.7], [0.0, 9.76, 22.7], [2.24, 9.74, 25.15], [2.26, 6.45, 25.13], [4.5, 6.67, 27.22], [4.44, 9.7, 27.27], [0.59, 8.9, 44.47], [3.98, 6.73, 44.47], [0.74, 7.4, 44.66], [3.83, 5.23, 44.65], [3.04, 9.01, 43.37], [1.53, 6.84, 43.37], [3.06, 7.37, 43.34], [1.51, 5.2, 43.34], [0.75, 9.0, 41.97], [3.82, 6.83, 41.97], [0.76, 7.36, 41.98], [3.81, 5.19, 41.98], [3.05, 9.0, 40.64], [1.52, 6.83, 40.64], [3.06, 7.36, 40.64], [1.51, 5.19, 40.64], [0.75, 9.0, 39.28], [3.82, 6.83, 39.28], [0.76, 7.36, 39.28], [3.81, 5.19, 39.28], [3.05, 9.0, 37.93], [1.52, 6.83, 37.93], [3.06, 7.36, 37.93], [1.51, 5.19, 37.93], [0.75, 9.0, 36.58], [3.82, 6.83, 36.58], [0.76, 7.36, 36.58], [3.81, 5.19, 36.58], [3.05, 9.0, 35.23], [1.52, 6.83, 35.23], [3.06, 7.36, 35.23], [1.51, 5.19, 35.23], [0.76, 9.0, 33.88], [3.82, 6.83, 33.88], [0.76, 7.36, 33.88], [3.81, 5.19, 33.88], [3.07, 9.0, 32.53], [1.53, 6.83, 32.55], [3.07, 7.36, 32.52], [1.5, 5.19, 32.53], [0.78, 9.01, 31.14], [3.86, 6.84, 31.13], [0.78, 7.37, 31.17], [3.81, 5.2, 31.16], [3.0, 8.92, 29.93], [1.71, 6.74, 30.06], [3.08, 7.38, 29.82], [1.53, 5.25, 29.86], [0.59, 0.22, 44.47], [3.98, 11.07, 44.47], [0.74, 11.73, 44.66], [3.83, 9.57, 44.65], [3.04, 0.33, 43.37], [1.53, 11.17, 43.37], [3.06, 11.71, 43.34], [1.51, 9.54, 43.34], [0.75, 0.32, 41.97], [3.82, 11.17, 41.97], [0.76, 11.7, 41.98], [3.81, 9.53, 41.98], [3.05, 0.32, 40.64], [1.52, 11.17, 40.64], [3.06, 11.7, 40.64], [1.51, 9.53, 40.64], [0.75, 0.32, 39.28], [3.82, 11.17, 39.28], [0.76, 11.7, 39.28], [3.81, 9.53, 39.28], [3.05, 0.32, 37.93], [1.52, 11.17, 37.93], [3.06, 11.7, 37.93], [1.51, 9.53, 37.93], [0.75, 0.32, 36.58], [3.82, 11.17, 36.58], [0.76, 11.7, 36.58], [3.81, 9.53, 36.58], [3.05, 0.32, 35.23], [1.52, 11.17, 35.23], [3.06, 11.7, 35.23], [1.51, 9.53, 35.23], [0.75, 0.33, 33.87], [3.82, 11.17, 33.88], [0.76, 11.7, 33.88], [3.82, 9.53, 33.88], [3.04, 0.32, 32.55], [1.53, 11.17, 32.55], [3.07, 11.7, 32.53], [1.53, 9.53, 32.54], [0.71, 0.33, 31.13], [3.84, 11.17, 31.12], [0.76, 11.7, 31.16], [3.85, 9.53, 31.16], [2.86, 0.23, 30.06], [1.69, 11.05, 30.03], [3.04, 11.76, 29.85], [1.6, 9.55, 29.9], [0.59, 4.56, 44.47], [3.98, 2.39, 44.47], [0.74, 3.06, 44.66], [3.83, 0.89, 44.65], [3.04, 4.67, 43.37], [1.53, 2.5, 43.37], [3.06, 3.03, 43.34], [1.51, 0.86, 43.34], [0.75, 4.66, 41.97], [3.82, 2.49, 41.97], [0.76, 3.02, 41.98], [3.81, 0.85, 41.98], [3.05, 4.66, 40.64], [1.52, 2.49, 40.64], [3.06, 3.02, 40.64], [1.51, 0.85, 40.64], [0.75, 4.66, 39.28], [3.82, 2.49, 39.28], [0.76, 3.02, 39.28], [3.81, 0.85, 39.28], [3.05, 4.66, 37.93], [1.52, 2.49, 37.93], [3.06, 3.02, 37.93], [1.51, 0.85, 37.93], [0.75, 4.66, 36.58], [3.82, 2.49, 36.58], [0.76, 3.02, 36.58], [3.81, 0.85, 36.58], [3.05, 4.66, 35.23], [1.52, 2.49, 35.23], [3.06, 3.02, 35.23], [1.51, 0.85, 35.23], [0.75, 4.66, 33.87], [3.81, 2.49, 33.88], [0.75, 3.02, 33.88], [3.81, 0.85, 33.88], [3.05, 4.66, 32.54], [1.5, 2.5, 32.53], [3.04, 3.02, 32.54], [1.49, 0.85, 32.52], [0.73, 4.66, 31.12], [3.78, 2.5, 31.14], [0.72, 3.02, 31.16], [3.79, 0.86, 31.17], [2.88, 4.55, 30.03], [1.57, 2.42, 29.92], [2.97, 3.04, 29.9], [1.49, 0.87, 29.82]], "largest_force_eV_per_A": 0.037}, "notes_on_the_results": {"warnings": ["Spin–orbit coupling may close or invert PbTe's gap, so its edges may be out by a few tenths of an eV.", "The comparison with measurements had no search of the whole zone, and took every spin–orbit shift from r²SCAN, so it doesn't test how the edges of PbTe are found here."]}, "run_times": ["structure search with the learned potential PET-MAD and D3 (184 atoms): 657 s on 16 vCPUs (AMD EPYC).", "r²SCAN+rVV10 potentials and edges of a bulk crystal in our DFT code, 2 runs (2 to 4 atoms): 3 to 8 s each on 16 vCPUs (AMD EPYC, Intel Xeon).", "HSE06 band edges of a bulk crystal in our DFT code, 2 runs (2 to 4 atoms): 4 to 7 s each on 16 vCPUs (AMD EPYC).", "r²SCAN+rVV10 relaxation of a slab in our DFT code, 3 runs (40 to 184 atoms): 49 to 1,140 s each on 16 vCPUs (Intel Xeon).", "r²SCAN+rVV10 single point of a slab in our DFT code, 3 runs (40 to 184 atoms): 46 to 196 s each on 16 vCPUs (Intel Xeon).", "HSE06 band edges of PbTe, at listed points and over the zone, in our DFT code (2 atoms): 8 s on 16 vCPUs (AMD EPYC).", "HSE06 band edges of PbTe over the zone, without and with spin–orbit coupling, each started from r²SCAN, in our DFT code (2 atoms): 23 s on 16 vCPUs (Intel Xeon).", "HSE06 band edges of BeO, at listed points and over the zone, in our DFT code (4 atoms): 6 s on 16 vCPUs (AMD EPYC)."]}